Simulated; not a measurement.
{"material": "I-42d CuBSe₂(101) on Pnma BaCO₃(101)", "family": "junctions of semiconductors and insulators", "design": {"substrate": "BaCO3", "film": "CuBSe2", "fit": 1}, "method": "One abrupt interface between two stoichiometric slabs in vacuum, at 0 K, with the film strained to the substrate. Indices are on the axes of each space group's standard setting. Each crystal was relaxed beforehand in r²SCAN+rVV10 in VASP. The learned potential PET-MAD ranked its faces and endings, and with D3 chose the arrangement, and but for magnetic metals and some other magnets set the film's thinning and inner displacements and each slab's far face, which DFT holds as they are. r²SCAN+rVV10 in our DFT code (PAW, 480 eV, dipole correction) relaxed up to 6 Å on each side of the interface, and the same atoms of each slab alone, for up to three pairs of endings. The values are those of the pair with the highest work of separation less the cost of its two cuts, which is the potential's less what the bare slabs gain in DFT. Band edges are those of the unstrained bulk crystals in HSE06, plus any spin–orbit shift from r²SCAN in VASP, lined up by the atoms' potentials in each slab's middle, and followed to the interface along any field there.", "check_against_measurements": {"summary": "The valence offsets were compared with published measurements on 103 pairs, whatever face was measured, and the conduction offsets on 40, many of them derived from measured gaps. They were 0.91 and 0.93 eV off (root mean square). Half of the valence offsets were within 0.38 eV, but 19 missed by over 1 eV, and the worst by 3.9 eV. Sorted afterwards, those with a face that is said to be made neutral by a partly filled plane, or with a warning of a field, did no better than predicting no change, and those with a gap of over 6 eV were about 1.2 eV off. The work and the dipole are unchecked. About a fifth of the library was added after this comparison: most of its magnets, ordered alloys and semimetals, every crystal of over 24 atoms, and those with Pr, Nd or a noble gas.", "properties": {"valence offset": {"bar": "missed, with a mean error in a change of 0.92 eV, against a bar of 0.35 and 1.76 for predicting no change", "least_change_taken_as_resolved": "0.95 eV"}, "conduction offset": {"bar": "missed, with a mean error in a change of 0.70 eV, against a bar of 0.35 and 1.42 for predicting no change", "least_change_taken_as_resolved": "0.95 eV"}}}, "known_limit": "Our DFT code often warns that a k-mesh, which is shifted off Γ, lacks the crystal's symmetry. For 107 bulk crystals with that warning, the HSE06 gaps were within 0.1 eV of VASP's. Its effect on the slabs is untested.", "warnings": ["Nothing tests how far the two crystals would react in time, or whether this interface could be grown. Other faces, endings or oxygen contents can give very different values."], "substrate": {"formula": "BaCO3", "space_group": "Pnma", "lattice_lengths_A": [6.271, 5.323, 8.919], "face": "(101)", "cells_in_the_ending": 1, "outer_planes_before_relaxing": "O₂, BaC at 0.3 Å, O₃ at 0.9 Å, BaC at 1.2 Å", "on_the_relaxed_bare_face": "each element's outermost atom lies at a depth of 0.0 Å for O, 0.3 Å for C and 0.4 Å for Ba", "hse06_gap_eV": 6.26, "r2scan_rvv10_gap_without_spin_orbit_coupling_eV": 4.91, "spin_orbit_coupling_included": true, "bare_ionisation_energy_eV": 6.38, "bare_electron_affinity_eV": 0.12}, "film": {"formula": "CuBSe2", "space_group": "I-42d", "lattice_lengths_A": [5.273, 5.273, 9.643], "face": "(101)", "cells_in_the_ending": 1, "outer_planes_before_relaxing": "Cu, Se at 0.6 Å, Cu at 1.2 Å, Se at 1.9 Å", "on_the_relaxed_bare_face": "each element's outermost atom lies at a depth of 0.0 Å for Se, 0.3 Å for Cu and 1.9 Å for B", "note": "The lattice lengths are the unstrained crystal's, and the bare levels the strained film's.", "hse06_gap_eV": 2.34, "r2scan_rvv10_gap_without_spin_orbit_coupling_eV": 1.66, "spin_orbit_coupling_included": true, "bare_ionisation_energy_eV": 5.24, "bare_electron_affinity_eV": 2.89}, "fit": "2 cells of CuBSe₂(101) on 1 of BaCO₃(101), with [010] along [010], in 58.0 Å² and 144 atoms; the film is strained by +0.9% and −0.8% in the plane and −0.1% along its normal", "values": {"valence_offset_eV": 2.76, "conduction_offset_eV": -1.16, "work_of_separation_J_per_m2": 0.6, "shortest_distance_across_A": 1.99, "interface_dipole_eV": 1.61, "alignment": "straddling (type I), with the lower conduction edge in CuBSe₂ and the higher valence edge in CuBSe₂"}, "standard_errors": {"work_of_separation_J_per_m2": 0.01, "valence_offset_eV": 0.02, "conduction_offset_eV": 0.02, "interface_dipole_eV": 0.23, "shortest_distance_across_A": 0.27}, "definitions": {"valence_offset_eV": "The film's valence edge less the substrate's.", "conduction_offset_eV": "The film's conduction edge less the substrate's.", "work_of_separation_J_per_m2": "The energy to part the interface into two relaxed slabs, with the film still strained.", "shortest_distance_across_A": "The shortest distance between an atom of the substrate and one of the film.", "interface_dipole_eV": "How far joining raises the film's levels against the substrate's, from where a common vacuum level puts them.", "standard_errors": "Rough allowances for tied endings, a field in a slab, charge in r²SCAN's bands or a semimetal's gap on the k-mesh. They aren't statistical, and leave out the method's own error."}, "search": ["the learned potential PET-MAD, with D3's dispersion, relaxed 32 placings of 2 pairs of endings, and has a work of separation of 0.67 J/m² for this one", "BaCO₃ ends, before relaxing and in one cell of its face, in O₂, BaC at 0.3 Å, O₃ at 0.9 Å, BaC at 1.2 Å", "CuBSe₂ ends, before relaxing and in one cell of its face, in Cu, Se at 0.6 Å, Cu at 1.2 Å, Se at 1.9 Å"], "other_endings": ["in the same DFT with CuBSe₂ ending in Se, B at 0.4 Å, Se at 0.9 Å, B at 1.5 Å, which ranks 0.02 J/m² behind: valence offset +2.73 eV, conduction offset −1.19 eV, dipole +2.08 eV and work of separation 0.58 J/m², with a bare ionisation energy of 5.73 eV for CuBSe₂ and B–O nearest across (its joined cell's furthest atom, of O, moved 1.92 Å; less sure, for a rearranged joined cell)", "another pair of endings ties with the first, in this ranking or in the potential's alone, so its values could have come first"], "bonding": "shortest distance across 1.99 Å (Cu–O, the film's atom first); contacts within 1.17 times their covalent radii and 0.7 Å of both atoms' shortest: Cu–O 3.4 per nm² at 1.99–2.00 Å, Se–Ba 5.2 per nm² at 3.24–3.70 Å, Cu–Ba 1.7 per nm² at 3.64 Å", "structure": {"cell_A": [[5.323, 0.0, 0.0], [0.0, 10.903, 0.0], [0.0, 0.0, 51.84]], "symbols": "O O Ba C O O O Ba C O O C Ba O O O C Ba O O O O Ba C O O O Ba C O O C Ba O O O C Ba O O O O Ba C O O O Ba C O O C Ba O O O C Ba O O O O Ba C O O O Ba C O O C Ba O O O C Ba O O Se B Se B Se Cu Se Cu Se B Se B Se Cu Se Cu Se B Se B Se Cu Se Cu Se B Se B Se Cu Se Cu Se B Se B Se Cu Se Cu Se B Se B Se Cu Se Cu Se B Se B Se Cu Se Cu Se B Se B Se Cu Se Cu", "substrate_atoms": 80, "positions_from_the_learned_potential_A": [[5.11, 10.7, 6.74], [2.86, 10.71, 6.73], [1.32, 2.09, 7.1], [3.98, 0.34, 7.03], [0.21, 4.52, 7.55], [2.44, 4.51, 7.56], [3.98, 1.5, 7.64], [1.33, 8.83, 7.84], [1.33, 5.09, 7.82], [1.33, 6.25, 8.42], [3.99, 8.29, 8.68], [3.99, 9.29, 9.48], [3.99, 5.66, 9.45], [1.33, 2.11, 9.72], [5.1, 9.82, 9.87], [2.87, 9.82, 9.86], [1.33, 3.22, 10.39], [3.99, 1.45, 10.42], [0.21, 3.75, 10.74], [2.45, 3.74, 10.75], [5.11, 7.01, 11.76], [2.87, 7.01, 11.76], [1.33, 9.32, 12.09], [3.99, 7.54, 12.14], [0.21, 0.95, 12.63], [2.45, 0.95, 12.63], [3.99, 8.63, 12.84], [1.33, 5.1, 12.95], [1.33, 1.48, 13.0], [1.33, 2.51, 13.79], [3.99, 4.62, 13.86], [3.99, 5.65, 14.64], [3.99, 2.04, 14.69], [1.33, 9.41, 14.8], [5.11, 6.18, 15.01], [2.87, 6.18, 15.01], [1.33, 10.49, 15.51], [3.99, 8.71, 15.55], [0.21, 0.12, 15.88], [2.45, 0.12, 15.88], [5.11, 3.4, 16.89], [2.87, 3.4, 16.89], [1.33, 5.72, 17.22], [3.99, 3.93, 17.27], [0.21, 8.25, 17.76], [2.45, 8.25, 17.76], [3.99, 5.02, 17.97], [1.33, 1.49, 18.08], [1.33, 8.78, 18.13], [1.33, 9.81, 18.92], [3.99, 1.01, 18.99], [3.99, 2.04, 19.77], [3.99, 9.33, 19.82], [1.33, 5.8, 19.93], [5.11, 2.57, 20.14], [2.87, 2.57, 20.14], [1.33, 6.89, 20.64], [3.99, 5.11, 20.68], [0.22, 7.41, 21.02], [2.44, 7.4, 21.03], [5.09, 10.63, 22.16], [2.86, 10.68, 22.04], [1.32, 2.06, 22.31], [3.97, 0.28, 22.45], [0.25, 4.6, 22.89], [2.48, 4.57, 22.92], [3.96, 1.38, 23.13], [1.34, 8.75, 23.29], [1.37, 5.11, 23.28], [1.38, 6.13, 24.06], [4.0, 8.22, 24.26], [3.97, 9.22, 25.08], [4.05, 5.63, 24.86], [1.34, 2.12, 25.05], [5.07, 9.52, 25.71], [2.92, 9.91, 25.22], [1.26, 3.2, 25.74], [3.93, 1.45, 25.78], [0.14, 3.71, 26.04], [2.38, 3.75, 26.14], [1.04, 7.44, 45.11], [0.04, 5.97, 44.23], [0.85, 4.16, 44.42], [2.41, 8.01, 43.7], [3.66, 6.31, 43.32], [2.36, 4.47, 42.57], [4.01, 2.9, 41.95], [5.08, 6.65, 41.43], [1.08, 4.86, 40.6], [5.08, 3.3, 40.23], [3.51, 7.07, 39.66], [2.42, 5.39, 39.09], [3.75, 3.82, 38.72], [5.07, 7.48, 37.93], [1.34, 5.81, 37.35], [5.08, 4.15, 36.78], [3.75, 7.8, 35.99], [2.42, 6.23, 35.62], [3.51, 4.56, 35.04], [2.42, 2.88, 34.47], [1.09, 6.77, 34.1], [5.07, 4.97, 33.31], [1.34, 3.29, 32.74], [2.41, 7.09, 32.15], [3.74, 5.28, 31.4], [2.41, 3.74, 31.0], [0.8, 7.49, 30.45], [5.02, 5.81, 29.85], [1.06, 4.26, 29.5], [2.61, 7.66, 29.04], [4.23, 6.33, 28.05], [2.5, 4.88, 27.77], [3.7, 1.99, 45.11], [2.7, 0.52, 44.23], [3.51, 9.61, 44.42], [5.07, 2.56, 43.7], [1.0, 0.86, 43.32], [5.02, 9.92, 42.57], [1.35, 8.35, 41.95], [2.42, 1.2, 41.43], [3.74, 10.31, 40.6], [2.42, 8.75, 40.23], [0.84, 1.61, 39.66], [5.08, 10.84, 39.09], [1.09, 9.28, 38.72], [2.41, 2.03, 37.93], [4.0, 0.36, 37.35], [2.41, 9.6, 36.78], [1.09, 2.35, 35.99], [5.08, 0.78, 35.62], [0.84, 10.01, 35.04], [5.08, 8.33, 34.47], [3.75, 1.31, 34.1], [2.41, 10.42, 33.31], [4.0, 8.75, 32.74], [5.04, 1.65, 32.11], [1.07, 10.72, 31.41], [5.07, 9.19, 31.01], [3.45, 2.04, 30.39], [2.34, 0.33, 29.85], [3.74, 9.69, 29.48], [0.04, 2.2, 29.09], [1.48, 0.69, 28.05], [5.17, 9.96, 27.62]], "relaxed_positions_A": [[5.11, 10.7, 6.74], [2.86, 10.71, 6.73], [1.32, 2.09, 7.1], [3.98, 0.34, 7.03], [0.21, 4.52, 7.55], [2.44, 4.51, 7.56], [3.98, 1.5, 7.64], [1.33, 8.83, 7.84], [1.33, 5.09, 7.82], [1.33, 6.25, 8.42], [3.99, 8.29, 8.68], [3.99, 9.29, 9.48], [3.99, 5.66, 9.45], [1.33, 2.11, 9.72], [5.1, 9.82, 9.87], [2.87, 9.82, 9.86], [1.33, 3.22, 10.39], [3.99, 1.45, 10.42], [0.21, 3.75, 10.74], [2.45, 3.74, 10.75], [5.11, 7.01, 11.76], [2.87, 7.01, 11.76], [1.33, 9.32, 12.09], [3.99, 7.54, 12.14], [0.21, 0.95, 12.63], [2.45, 0.95, 12.63], [3.99, 8.63, 12.84], [1.33, 5.1, 12.95], [1.33, 1.48, 13.0], [1.33, 2.51, 13.79], [3.99, 4.62, 13.86], [3.99, 5.65, 14.64], [3.99, 2.04, 14.69], [1.33, 9.41, 14.8], [5.11, 6.18, 15.01], [2.87, 6.18, 15.01], [1.33, 10.49, 15.51], [3.99, 8.71, 15.55], [0.21, 0.12, 15.88], [2.45, 0.12, 15.88], [5.11, 3.4, 16.89], [2.87, 3.4, 16.89], [1.33, 5.72, 17.22], [3.99, 3.93, 17.27], [0.21, 8.25, 17.76], [2.45, 8.25, 17.76], [3.99, 5.02, 17.97], [1.33, 1.49, 18.08], [1.33, 8.78, 18.13], [1.33, 9.81, 18.92], [3.99, 1.01, 18.99], [3.99, 2.04, 19.77], [3.99, 9.33, 19.82], [1.33, 5.8, 19.93], [5.11, 2.57, 20.14], [2.87, 2.57, 20.14], [1.33, 6.89, 20.64], [3.99, 5.11, 20.68], [0.21, 7.41, 21.01], [2.45, 7.41, 21.02], [5.09, 10.64, 22.11], [2.86, 10.67, 22.02], [1.32, 2.05, 22.33], [3.97, 0.28, 22.43], [0.24, 4.6, 22.85], [2.47, 4.57, 22.88], [3.97, 1.37, 23.12], [1.32, 8.76, 23.33], [1.36, 5.12, 23.24], [1.36, 6.14, 24.02], [4.0, 8.23, 24.23], [3.96, 9.24, 25.04], [4.04, 5.64, 24.87], [1.35, 2.09, 25.02], [5.06, 9.57, 25.66], [2.9, 9.93, 25.18], [1.27, 3.2, 25.69], [3.93, 1.44, 25.83], [0.14, 3.7, 25.97], [2.38, 3.76, 26.07], [1.06, 7.43, 45.09], [0.06, 5.96, 44.22], [0.88, 4.15, 44.4], [2.43, 8.01, 43.69], [3.68, 6.3, 43.3], [2.38, 4.46, 42.55], [4.04, 2.9, 41.93], [5.1, 6.65, 41.42], [1.11, 4.85, 40.59], [5.11, 3.3, 40.21], [3.53, 7.06, 39.65], [2.44, 5.38, 39.07], [3.78, 3.82, 38.7], [5.1, 7.48, 37.91], [1.37, 5.81, 37.34], [5.1, 4.14, 36.76], [3.77, 7.8, 35.97], [2.45, 6.23, 35.6], [3.53, 4.55, 35.03], [2.44, 2.87, 34.45], [1.11, 6.76, 34.08], [5.1, 4.97, 33.29], [1.35, 3.28, 32.72], [2.41, 7.1, 32.12], [3.75, 5.29, 31.39], [2.43, 3.75, 31.0], [0.82, 7.5, 30.41], [5.02, 5.83, 29.85], [1.08, 4.28, 29.5], [2.62, 7.7, 29.01], [4.22, 6.3, 28.04], [2.5, 4.83, 27.76], [3.72, 1.98, 45.09], [2.73, 0.51, 44.22], [3.54, 9.61, 44.4], [5.09, 2.56, 43.69], [1.02, 0.85, 43.3], [5.04, 9.92, 42.55], [1.38, 8.35, 41.93], [2.44, 1.2, 41.42], [3.77, 10.3, 40.59], [2.44, 8.75, 40.21], [0.87, 1.61, 39.65], [5.11, 10.83, 39.07], [1.11, 9.27, 38.7], [2.44, 2.02, 37.91], [4.03, 0.36, 37.34], [2.44, 9.59, 36.76], [1.11, 2.34, 35.97], [5.11, 0.78, 35.6], [0.87, 10.0, 35.03], [5.11, 8.32, 34.45], [3.78, 1.31, 34.08], [2.44, 10.42, 33.29], [4.02, 8.74, 32.72], [5.05, 1.65, 32.08], [1.1, 10.73, 31.39], [5.09, 9.19, 30.99], [3.46, 2.05, 30.37], [2.35, 0.34, 29.83], [3.76, 9.71, 29.46], [0.04, 2.22, 29.09], [1.48, 0.7, 28.03], [5.21, 9.94, 27.61]], "largest_force_eV_per_A": 0.063}, "run_times": ["structure search with the learned potential PET-MAD and D3 (144 atoms): 539 s on 16 vCPUs (AMD EPYC).", "r²SCAN+rVV10 potentials and edges of a bulk crystal in our DFT code, 2 runs (8 to 20 atoms): 6 to 9 s each on 16 vCPUs (AMD EPYC).", "HSE06 band edges of a bulk crystal in our DFT code, 2 runs (8 to 20 atoms): 8 to 15 s each on 16 vCPUs (AMD EPYC).", "r²SCAN+rVV10 relaxation of a slab in our DFT code, 5 runs (64 to 144 atoms): 140 to 1,251 s each on 16 vCPUs (Intel Xeon).", "r²SCAN+rVV10 single point of a slab in our DFT code, 5 runs (64 to 144 atoms): 47 to 480 s each on 16 vCPUs (Intel Xeon)."]}